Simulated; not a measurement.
{"material": "P6₃/mmc WS₂(0001) on P2₁2₁2₁ BaSiO₃(001)", "family": "junctions of semiconductors and insulators", "design": {"substrate": "BaSiO3", "film": "WS2", "fit": 1}, "method": "One abrupt interface between two stoichiometric slabs in vacuum, at 0 K, with the film strained to the substrate. Indices are on the axes of each space group's standard setting. Each crystal was relaxed beforehand in r²SCAN+rVV10 in VASP. The learned potential PET-MAD ranked its faces and endings, and with D3 chose the arrangement, and but for magnetic metals and some other magnets set the film's thinning and inner displacements and each slab's far face, which DFT holds as they are. r²SCAN+rVV10 in our DFT code (PAW, 480 eV, dipole correction) relaxed up to 6 Å on each side of the interface, and the same atoms of each slab alone, for up to three pairs of endings. The values are those of the pair with the highest work of separation less the cost of its two cuts, which is the potential's less what the bare slabs gain in DFT. Band edges are those of the unstrained bulk crystals in HSE06, plus any spin–orbit shift from r²SCAN in VASP, lined up by the atoms' potentials in each slab's middle, and followed to the interface along any field there.", "check_against_measurements": {"summary": "The valence offsets were compared with published measurements on 103 pairs, whatever face was measured, and the conduction offsets on 40, many of them derived from measured gaps. They were 0.91 and 0.93 eV off (root mean square). Half of the valence offsets were within 0.38 eV, but 19 missed by over 1 eV, and the worst by 3.9 eV. Sorted afterwards, those with a face that is said to be made neutral by a partly filled plane, or with a warning of a field, did no better than predicting no change, and those with a gap of over 6 eV were about 1.2 eV off. The work and the dipole are unchecked. About a fifth of the library was added after this comparison: most of its magnets, ordered alloys and semimetals, every crystal of over 24 atoms, and those with Pr, Nd or a noble gas.", "properties": {"valence offset": {"bar": "missed, with a mean error in a change of 0.92 eV, against a bar of 0.35 and 1.76 for predicting no change", "least_change_taken_as_resolved": "0.95 eV"}, "conduction offset": {"bar": "missed, with a mean error in a change of 0.70 eV, against a bar of 0.35 and 1.42 for predicting no change", "least_change_taken_as_resolved": "0.95 eV"}}}, "warnings": ["Nothing tests how far the two crystals would react in time, or whether this interface could be grown. Other faces, endings or oxygen contents can give very different values."], "substrate": {"formula": "BaSiO3", "space_group": "P2_12_12_1", "lattice_lengths_A": [4.569, 5.577, 12.419], "face": "(001)", "cells_in_the_ending": 1, "outer_planes_before_relaxing": "O, Ba at 0.3 Å, SiO at 1.0 Å, O at 1.5 Å", "on_the_relaxed_bare_face": "each element's outermost atom lies at a depth of 0.0 Å for O, 0.3 Å for Ba and 1.1 Å for Si", "hse06_gap_eV": 6.46, "r2scan_rvv10_gap_without_spin_orbit_coupling_eV": 5.34, "spin_orbit_coupling_included": true, "bare_ionisation_energy_eV": 6.37, "bare_electron_affinity_eV": -0.09}, "film": {"formula": "WS2", "space_group": "P6_3/mmc", "lattice_lengths_A": [3.167, 3.167, 12.419], "face": "(0001)", "cells_in_the_ending": 1, "outer_planes_before_relaxing": "S, W at 1.6 Å", "on_the_relaxed_bare_face": "each element's outermost atom lies at a depth of 0.0 Å for S and 1.6 Å for W", "note": "The lattice lengths are the unstrained crystal's, and the bare levels the strained film's.", "hse06_gap_eV": 1.5, "r2scan_rvv10_gap_without_spin_orbit_coupling_eV": 1.11, "spin_orbit_coupling_included": true, "bare_ionisation_energy_eV": 5.38, "bare_electron_affinity_eV": 3.88}, "fit": "6 cells of WS₂(0001) on 2 of BaSiO₃(001), with [1-100] along [010], in 51.0 Å² and 132 atoms; the film is strained by +1.7% and −3.8% in the plane and +1.2% along its normal", "values": {"valence_offset_eV": 1.35, "conduction_offset_eV": -3.61, "work_of_separation_J_per_m2": 0.34, "shortest_distance_across_A": 3.11, "interface_dipole_eV": 0.37, "alignment": "straddling (type I), with the lower conduction edge in WS₂ and the higher valence edge in WS₂"}, "standard_errors": {}, "definitions": {"valence_offset_eV": "The film's valence edge less the substrate's.", "conduction_offset_eV": "The film's conduction edge less the substrate's.", "work_of_separation_J_per_m2": "The energy to part the interface into two relaxed slabs, with the film still strained.", "shortest_distance_across_A": "The shortest distance between an atom of the substrate and one of the film.", "interface_dipole_eV": "How far joining raises the film's levels against the substrate's, from where a common vacuum level puts them."}, "search": ["the learned potential PET-MAD, with D3's dispersion, relaxed 32 placings, and has a work of separation of 0.44 J/m² for this one", "BaSiO₃ ends, before relaxing and in one cell of its face, in O, Ba at 0.3 Å, SiO at 1.0 Å, O at 1.5 Å", "WS₂ ends, before relaxing and in one cell of its face, in S, W at 1.6 Å"], "other_endings": [], "bonding": "shortest distance across 3.11 Å (S–O, the film's atom first); contacts within 1.17 times their covalent radii and 0.7 Å of both atoms' shortest: S–Ba 5.9 per nm² at 3.29–3.62 Å", "structure": {"cell_A": [[0.0, 5.577, 0.0], [-9.139, 0.0, 0.0], [0.0, 0.0, 56.0]], "symbols": "O Ba O Si O O Si O Ba O O Ba O Si O O Si O Ba O O Ba O Si O O Si O Ba O O Ba O Si O O Si O Ba O O Ba O Si O O Si O Ba O O Ba O Si O O Si O Ba O S W S S W S S W S S W S S W S S W S S W S S W S S W S S W S S W S S W S S W S S W S S W S S W S S W S S W S S W S S W S S W S S W S S W S S W S", "substrate_atoms": 60, "positions_from_the_learned_potential_A": [[-1.1, 2.27, 7.46], [-3.31, 3.79, 7.75], [-1.1, 5.15, 8.25], [-0.8, 1.13, 8.52], [-3.73, 1.17, 8.9], [-1.44, 1.52, 10.03], [-3.07, 1.66, 10.35], [-3.36, 3.23, 10.54], [-1.02, 4.53, 11.2], [-3.41, 0.66, 11.55], [-1.16, 3.43, 13.59], [-3.52, 1.76, 13.91], [-1.17, 0.45, 14.5], [-1.47, 4.47, 14.76], [-3.09, 4.36, 15.13], [-0.81, 4.01, 16.22], [-3.76, 3.89, 16.59], [-3.46, 2.34, 16.85], [-1.23, 1.03, 17.44], [-3.44, 4.94, 17.76], [-1.12, 2.13, 19.78], [-3.32, 3.82, 20.16], [-1.09, 5.13, 20.76], [-0.79, 1.12, 20.97], [-3.73, 1.23, 21.29], [-1.45, 1.61, 22.42], [-3.09, 1.63, 22.81], [-3.42, 3.18, 23.07], [-1.03, 4.5, 23.56], [-3.37, 0.49, 23.86], [-5.67, 2.27, 7.46], [-7.88, 3.79, 7.75], [-5.67, 5.15, 8.25], [-5.37, 1.13, 8.52], [-8.3, 1.17, 8.9], [-6.01, 1.52, 10.03], [-7.64, 1.66, 10.35], [-7.93, 3.23, 10.54], [-5.59, 4.53, 11.2], [-7.98, 0.66, 11.55], [-5.73, 3.43, 13.59], [-8.08, 1.76, 13.91], [-5.74, 0.45, 14.5], [-6.04, 4.47, 14.76], [-7.66, 4.36, 15.13], [-5.38, 4.01, 16.22], [-8.33, 3.89, 16.59], [-8.03, 2.34, 16.85], [-5.8, 1.03, 17.44], [-8.01, 4.94, 17.76], [-5.7, 2.11, 19.79], [-7.88, 3.82, 20.15], [-5.65, 5.11, 20.75], [-5.36, 1.1, 20.99], [-8.3, 1.24, 21.29], [-6.02, 1.55, 22.44], [-7.66, 1.63, 22.8], [-7.94, 3.19, 23.04], [-5.61, 4.53, 23.66], [-8.0, 0.52, 23.87], [-1.33, 1.15, 48.54], [-8.95, 2.09, 46.96], [-1.33, 1.15, 45.39], [-8.94, 2.09, 42.33], [-1.32, 1.15, 40.76], [-8.94, 2.09, 39.18], [-1.32, 1.16, 36.05], [-8.94, 2.1, 34.47], [-1.32, 1.16, 32.9], [-8.88, 2.16, 29.85], [-1.27, 1.24, 28.28], [-8.89, 2.17, 26.68], [-4.38, 1.15, 48.54], [-2.85, 2.09, 46.96], [-4.38, 1.15, 45.39], [-2.85, 2.09, 42.33], [-4.37, 1.15, 40.76], [-2.85, 2.09, 39.18], [-4.37, 1.16, 36.05], [-2.85, 2.1, 34.47], [-4.37, 1.16, 32.9], [-2.8, 2.16, 29.86], [-4.31, 1.23, 28.26], [-2.78, 2.17, 26.69], [-2.85, 3.94, 48.54], [-1.33, 4.88, 46.96], [-2.85, 3.94, 45.39], [-1.32, 4.88, 42.33], [-2.85, 3.94, 40.76], [-1.32, 4.88, 39.18], [-2.85, 3.94, 36.05], [-1.32, 4.89, 34.47], [-2.85, 3.94, 32.9], [-1.26, 4.96, 29.85], [-2.79, 4.0, 28.28], [-1.27, 4.96, 26.74], [-7.42, 1.15, 48.54], [-5.9, 2.09, 46.96], [-7.42, 1.15, 45.39], [-5.89, 2.09, 42.33], [-7.42, 1.15, 40.76], [-5.89, 2.09, 39.18], [-7.42, 1.16, 36.05], [-5.89, 2.1, 34.47], [-7.42, 1.16, 32.9], [-5.84, 2.16, 29.84], [-7.36, 1.22, 28.26], [-5.83, 2.16, 26.68], [-5.9, 3.94, 48.54], [-4.38, 4.88, 46.96], [-5.9, 3.94, 45.39], [-4.37, 4.88, 42.33], [-5.89, 3.94, 40.76], [-4.37, 4.88, 39.18], [-5.89, 3.94, 36.05], [-4.37, 4.89, 34.47], [-5.89, 3.94, 32.9], [-4.32, 4.96, 29.84], [-5.84, 4.0, 28.27], [-4.31, 4.95, 26.71], [-8.94, 3.94, 48.54], [-7.42, 4.88, 46.96], [-8.95, 3.94, 45.39], [-7.42, 4.88, 42.33], [-8.94, 3.94, 40.76], [-7.42, 4.88, 39.18], [-8.94, 3.94, 36.05], [-7.42, 4.89, 34.47], [-8.94, 3.94, 32.9], [-7.36, 4.96, 29.84], [-8.88, 4.0, 28.28], [-7.36, 4.94, 26.7]], "relaxed_positions_A": [[-1.1, 2.27, 7.46], [-3.31, 3.79, 7.75], [-1.1, 5.15, 8.25], [-0.8, 1.13, 8.52], [-3.73, 1.17, 8.9], [-1.44, 1.52, 10.03], [-3.07, 1.66, 10.35], [-3.36, 3.23, 10.54], [-1.02, 4.53, 11.2], [-3.41, 0.66, 11.55], [-1.16, 3.43, 13.59], [-3.52, 1.76, 13.91], [-1.17, 0.45, 14.5], [-1.47, 4.47, 14.76], [-3.09, 4.36, 15.13], [-0.81, 4.01, 16.22], [-3.76, 3.89, 16.59], [-3.46, 2.34, 16.85], [-1.23, 1.03, 17.44], [-3.44, 4.94, 17.76], [-1.1, 2.14, 19.79], [-3.31, 3.8, 20.12], [-1.08, 5.13, 20.75], [-0.77, 1.12, 20.97], [-3.72, 1.23, 21.32], [-1.43, 1.6, 22.42], [-3.07, 1.64, 22.82], [-3.39, 3.19, 23.06], [-1.03, 4.5, 23.49], [-3.36, 0.51, 23.9], [-5.67, 2.27, 7.46], [-7.88, 3.79, 7.75], [-5.67, 5.15, 8.25], [-5.37, 1.13, 8.52], [-8.3, 1.17, 8.9], [-6.01, 1.52, 10.03], [-7.64, 1.66, 10.35], [-7.93, 3.23, 10.54], [-5.59, 4.53, 11.2], [-7.98, 0.66, 11.55], [-5.73, 3.43, 13.59], [-8.08, 1.76, 13.91], [-5.74, 0.45, 14.5], [-6.04, 4.47, 14.76], [-7.66, 4.36, 15.13], [-5.38, 4.01, 16.22], [-8.33, 3.89, 16.59], [-8.03, 2.34, 16.85], [-5.8, 1.03, 17.44], [-8.01, 4.94, 17.76], [-5.67, 2.12, 19.8], [-7.87, 3.8, 20.12], [-5.64, 5.11, 20.77], [-5.34, 1.1, 20.99], [-8.29, 1.24, 21.31], [-6.0, 1.56, 22.45], [-7.64, 1.64, 22.81], [-7.93, 3.2, 23.05], [-5.6, 4.52, 23.58], [-7.97, 0.53, 23.9], [-1.26, 1.19, 48.63], [-8.88, 2.13, 47.06], [-1.26, 1.19, 45.48], [-8.87, 2.14, 42.42], [-1.26, 1.19, 40.85], [-8.87, 2.14, 39.28], [-1.26, 1.2, 36.14], [-8.87, 2.14, 34.57], [-1.26, 1.2, 32.99], [-8.86, 2.18, 29.87], [-1.25, 1.25, 28.3], [-8.87, 2.18, 26.71], [-4.31, 1.19, 48.63], [-2.79, 2.13, 47.06], [-4.31, 1.19, 45.48], [-2.78, 2.14, 42.42], [-4.3, 1.19, 40.85], [-2.78, 2.14, 39.28], [-4.3, 1.2, 36.14], [-2.78, 2.14, 34.57], [-4.3, 1.2, 32.99], [-2.78, 2.18, 29.88], [-4.29, 1.24, 28.29], [-2.77, 2.18, 26.71], [-2.79, 3.98, 48.63], [-1.27, 4.92, 47.06], [-2.79, 3.98, 45.48], [-1.26, 4.92, 42.42], [-2.78, 3.98, 40.85], [-1.26, 4.93, 39.28], [-2.78, 3.99, 36.14], [-1.26, 4.93, 34.57], [-2.78, 3.99, 32.99], [-1.25, 4.97, 29.87], [-2.78, 4.01, 28.3], [-1.25, 4.97, 26.75], [-7.36, 1.19, 48.63], [-5.83, 2.13, 47.06], [-7.36, 1.19, 45.48], [-5.83, 2.14, 42.42], [-7.35, 1.19, 40.85], [-5.83, 2.14, 39.28], [-7.35, 1.2, 36.14], [-5.83, 2.14, 34.57], [-7.35, 1.2, 32.99], [-5.82, 2.17, 29.86], [-7.35, 1.23, 28.28], [-5.82, 2.18, 26.7], [-5.83, 3.98, 48.63], [-4.31, 4.92, 47.06], [-5.83, 3.98, 45.48], [-4.3, 4.92, 42.42], [-5.83, 3.98, 40.85], [-4.3, 4.93, 39.28], [-5.83, 3.99, 36.14], [-4.3, 4.93, 34.57], [-5.83, 3.99, 32.99], [-4.3, 4.97, 29.87], [-5.82, 4.02, 28.3], [-4.29, 4.96, 26.73], [-8.88, 3.98, 48.63], [-7.36, 4.92, 47.06], [-8.88, 3.98, 45.48], [-7.35, 4.92, 42.42], [-8.87, 3.98, 40.85], [-7.35, 4.93, 39.28], [-8.87, 3.99, 36.14], [-7.35, 4.93, 34.57], [-8.87, 3.99, 32.99], [-7.34, 4.97, 29.87], [-8.86, 4.01, 28.3], [-7.34, 4.96, 26.72]], "largest_force_eV_per_A": 0.051}, "run_times": ["structure search with the learned potential PET-MAD and D3 (132 atoms): 189 s on 16 vCPUs (AMD EPYC).", "r²SCAN+rVV10 potentials and edges of a bulk crystal in our DFT code, 2 runs (6 to 20 atoms): 7 to 14 s each on 16 vCPUs (AMD EPYC).", "HSE06 band edges of a bulk crystal in our DFT code, 2 runs (6 to 20 atoms): 10 to 12 s each on 16 vCPUs (AMD EPYC).", "r²SCAN+rVV10 relaxation of a slab in our DFT code, 3 runs (60 to 132 atoms): 34 to 561 s each on 16 vCPUs (AMD EPYC, Intel Xeon).", "r²SCAN+rVV10 single point of a slab in our DFT code, 3 runs (60 to 132 atoms): 23 to 116 s each on 16 vCPUs (Intel Xeon)."]}